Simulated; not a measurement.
{"subject": "a clean grain boundary", "material": "Si (diamond)", "boundary": "Σ29 (423)[11-2] symmetric tilt boundary", "method": "Plane-wave PAW DFT in our DFT code, at 0 K, without vibrations or spin–orbit coupling. The cell is a periodic bicrystal of 126 atoms, with two equivalent boundaries about 16 Å apart. r²SCAN relaxed its atoms (to 0.01 eV/Å, from a shaken start in place of the program's test for saddles) and its third vector, with the other two held at r²SCAN's bulk lattice. The boundary's energy is the bicrystal's excess over the perfect crystal, on the same k-points in the plane. The work of separation is the energy to part one boundary into two faces in the same repeat, so it has no plastic work and no larger reconstruction. The faces are as the cut leaves them, and may keep part of the boundary. r²SCAN relaxed the faces on a coarser mesh, and their energy is on the bicrystal's. The values in HSE06 and PBEsol are single points on r²SCAN's structures, scaled evenly to each method's own bulk volume. The bicrystal's mesh has 6 k-points (4 in HSE06), a Gaussian smearing of 0.01 eV is extrapolated to none, and the smooth cutoff's middle is 450 eV in r²SCAN, 300 eV in HSE06 and 450 eV in PBEsol. The search for lower electronic states was on for these energies.", "search": "Potentials only proposed the structures. 5,341 trials, many with annealing, varied the grains' slide and the boundary's number of atoms, in repeats of up to 2 coincidence cells. Most ran on Tersoff's and Kumagai's potentials for silicon, scaled to this lattice, and the learned potential PET-MAD ranked the best. The first two searches, which were independent, did not end on the same energy. r²SCAN relaxed 6 candidates, and this is the lowest that ended soundly, or the simplest within 0.003 J/m² plus 0.7% of it. The cut is the weakest that the potential found among 84 flat and wavy ones, with the two weakest compared in r²SCAN.", "lab_check": "Our energies of semiconductors' boundaries have no lab check, as we found no usable measurement in Si or Ge.", "our_tests": "These are of samples from all our crystals. Of 62 boundaries searched again, about three times as long and from other seeds, 4 fell by 3 to 5% in energy and no other by over 1%. In 30, grains 1.7 times as thick changed the energy by 1.3% on average (at most 6.5%), and the excess volume by 0.03 Å (10% of its mean). Relaxing 13 again, with no symmetry and the program's own tolerances and test for saddles, left 12 within 0.5%, while one grain of the other transformed. On six, VASP's r²SCAN was within 3% of our DFT code's in the work of separation, and in the energy within 4%, or 0.003 J/m² for a twin of 0.02.", "doubts": ["Its work of separation is an upper bound, as a larger repeat or a further search may find a weaker cut."], "geometry": {"relation": "The upper grain is the lower one turned by 180° about the boundary's normal.", "disorientation_deg": 46.4, "lower_grain's_directions": {"x": "[11-2]", "y": "[-7 11 2]"}, "r²SCAN_lattice_constants_A": [5.444, 5.444, 5.444], "in_series": ["symmetric tilt about [11-2], at 149.6° (the tilt angle, which is 0° on (1-10))"]}, "boundary_energy_J_m2": {"r²SCAN": 0.788, "HSE06": 0.775, "PBEsol": 0.687}, "work_of_separation_J_m2": {"r²SCAN": 2.48, "HSE06": 2.53, "PBEsol": 2.4}, "agreement": "The methods agree on the sign of the boundary's energy, and span 13% of r²SCAN's value. The methods agree on the sign of the work of separation, and span 5% of r²SCAN's value.", "r²SCAN_plain_faces": {"about": "r²SCAN relaxed the perfect crystal's slab, 14 Å thick or more and in its smallest repeat, at the flat cut on this plane that the potential found weakest. Where the grains' planes differ, it's the mean of their two slabs. The work to those faces is the work of that cleaving less the boundary's energy.", "work_of_cleaving_the_perfect_crystal_J_m2": 3.32, "work_of_separation_to_those_faces_J_m2": 2.53}, "r²SCAN_form": {"about": "A bond joins atoms within 2.95 Å. An atom is disturbed if its nearest shells, of twelve or more atoms, lie, as a root mean square, over a tenth of the shortest bond from their places in either grain. A hole's radius is the distance from its middle to the nearest nucleus. Counts are for one boundary.", "excess_volume_A3_per_A2": 0.16, "repeat_in_coincidence_cells": 1, "repeat's_area_A2": 79.8, "the_boundary's_plane_is": "no mirror or glide plane", "disturbed_atoms_per_nm2": 38.8, "net_bonds_missing_per_nm2": 0.0, "bonds_cut_in_separation_per_nm2": 10.0, "shortest_distances_A": {"bicrystal": {"Si–Si": 2.28}, "bulk": {"Si–Si": 2.36}}, "roomiest_hole's_radius_A": {"bicrystal": 2.79, "bulk": 2.36}}, "r²SCAN_sites": {"about": "The 12 most disturbed of the boundary's unlike sites, and then the bulk's.", "columns": ["element", "height_over_the_boundary_A", "in_each_repeat", "bonds", "shortest_bond_A", "mean_bond_A", "voronoi_volume_A3"], "rows": [["Si", -0.2, 1, 4, 2.28, 2.32, 22.5], ["Si", 0.3, 1, 4, 2.36, 2.38, 24.4], ["Si", 1.32, 1, 4, 2.28, 2.34, 20.5], ["Si", 0.34, 1, 4, 2.29, 2.33, 21.8], ["Si", 1.6, 1, 4, 2.35, 2.37, 20.7], ["Si", 0.4, 1, 4, 2.33, 2.35, 20.6], ["Si", -0.67, 1, 4, 2.29, 2.31, 19.4], ["Si", -0.46, 1, 4, 2.34, 2.38, 22.6], ["Si", 1.59, 1, 4, 2.3, 2.34, 20.1], ["Si", -1.86, 1, 4, 2.33, 2.36, 20.7], ["Si", -0.8, 1, 4, 2.35, 2.39, 21.0], ["Si", -1.65, 1, 4, 2.29, 2.32, 19.6], ["Si", "bulk", null, 4, 2.36, 2.36, 20.2]]}, "band_edges_eV": {"about": "The bicrystal's levels are of its sampled k-points alone, which can miss their extremes by tenths of an eV, and a level within about 0.05 eV of an edge can't be told from it. The grains' edges are the perfect crystal's, aligned by the potentials at the atoms in their middles, and where the grains differ, the edge nearer to midgap is taken, and their offset alone narrows the cell's gap. A level beyond its edge, or a gap wider than the crystal's, comes from that sampling or the thin grains, and means only that no level was found in the gap there.", "r²SCAN": {"gap": 1.16, "the_perfect_crystal's_gap": 0.8, "highest_filled_level_over_the_valence_edge": -0.09, "lowest_empty_level_over_the_conduction_edge": 0.27}, "HSE06": {"gap": 1.45, "the_perfect_crystal's_gap": 1.14, "highest_filled_level_over_the_valence_edge": -0.09, "lowest_empty_level_over_the_conduction_edge": 0.23}, "PBEsol": {"gap": 0.85, "the_perfect_crystal's_gap": 0.5, "highest_filled_level_over_the_valence_edge": -0.09, "lowest_empty_level_over_the_conduction_edge": 0.26}}, "r²SCAN_other_forms": [{"repeat_in_coincidence_cells": 2, "boundary_energy_J_m2": 0.794, "excess_volume_A3_per_A2": 0.08}, {"repeat_in_coincidence_cells": 2, "boundary_energy_J_m2": 0.81, "excess_volume_A3_per_A2": -0.01}], "r²SCAN_structure": {"about": "The relaxed bicrystal, in Cartesian Å. One boundary lies at z = 16.08, and the other at about 0.", "cell": [[6.668, 0.0, 0.0], [2.223, 11.969, 0.0], [0.0, 0.0, 32.168]], "atoms": ["Si 2.41 7.18 0.30", "Si 4.54 8.26 0.34", "Si 5.92 2.57 0.40", "Si 4.69 4.32 1.32", "Si 3.05 0.89 1.59", "Si 2.59 3.23 1.60", "Si 8.52 10.96 1.61", "Si 5.32 1.03 2.10", "Si 5.16 9.09 2.39", "Si 4.03 11.15 2.57", "Si 1.88 7.27 2.63", "Si 7.44 9.32 2.93", "Si 5.18 5.35 3.38", "Si 4.05 7.42 3.60", "Si 1.89 3.63 3.80", "Si 7.43 5.66 3.98", "Si 5.22 1.72 4.34", "Si 4.08 3.76 4.68", "Si 4.03 11.79 4.83", "Si 0.77 1.93 5.04", "Si 7.41 9.94 5.25", "Si 4.07 0.03 5.53", "Si 4.05 8.06 5.86", "Si 2.94 10.13 6.10", "Si 7.43 6.27 6.28", "Si 6.29 8.31 6.55", "Si 4.08 4.38 6.93", "Si 2.95 6.43 7.16", "Si 0.76 2.54 7.31", "Si 6.34 4.62 7.56", "Si 4.07 0.65 7.82", "Si 2.95 2.71 8.14", "Si 2.95 10.74 8.37", "Si 6.31 0.85 8.53", "Si 6.29 8.92 8.84", "Si 5.18 10.98 9.10", "Si 2.96 7.06 9.44", "Si 1.82 9.11 9.66", "Si 6.34 5.24 9.83", "Si 5.21 7.29 10.17", "Si 2.94 3.34 10.40", "Si 1.85 5.41 10.71", "Si 6.31 1.46 10.78", "Si 5.22 3.53 10.97", "Si 5.18 11.60 11.38", "Si 1.82 1.68 11.66", "Si 1.81 9.71 11.94", "Si 7.42 11.82 12.08", "Si 5.23 7.92 12.48", "Si 4.04 9.95 12.61", "Si 1.85 6.03 13.02", "Si 5.24 4.18 13.17", "Si 7.44 8.09 13.36", "Si 4.13 6.18 13.60", "Si 1.81 2.33 13.94", "Si 7.36 4.36 14.23", "Si 5.24 0.61 14.30", "Si 4.08 2.61 14.44", "Si 4.06 10.65 14.83", "Si 0.71 0.75 15.28", "Si 6.28 10.96 15.41", "Si 7.49 8.96 15.62", "Si 4.51 5.98 15.89", "Si 6.49 4.79 16.38", "Si 4.35 3.71 16.42", "Si 2.97 9.40 16.49", "Si 4.21 7.65 17.40", "Si 5.84 11.08 17.67", "Si 6.30 8.74 17.68", "Si 0.37 1.01 17.69", "Si 3.57 10.94 18.19", "Si 3.73 2.88 18.48", "Si 4.87 0.82 18.66", "Si 7.01 4.70 18.72", "Si 1.45 2.65 19.01", "Si 3.71 6.62 19.46", "Si 4.84 4.55 19.69", "Si 7.01 8.34 19.89", "Si 1.46 6.31 20.06", "Si 3.68 10.25 20.43", "Si 4.81 8.21 20.77", "Si 4.86 0.18 20.92", "Si 8.12 10.04 21.12", "Si 1.48 2.03 21.33", "Si 4.82 11.94 21.61", "Si 4.84 3.91 21.95", "Si 5.95 1.84 22.18", "Si 1.46 5.70 22.36", "Si 2.60 3.66 22.64", "Si 4.81 7.59 23.01", "Si 5.94 5.53 23.24", "Si 8.13 9.43 23.39", "Si 2.55 7.35 23.64", "Si 4.82 11.32 23.90", "Si 5.94 9.26 24.22", "Si 5.94 1.23 24.45", "Si 2.58 11.12 24.61", "Si 2.60 3.05 24.93", "Si 3.71 0.99 25.18", "Si 5.93 4.91 25.52", "Si 7.07 2.86 25.74", "Si 2.55 6.73 25.91", "Si 3.68 4.68 26.25", "Si 5.95 8.63 26.49", "Si 7.04 6.56 26.80", "Si 2.58 10.51 26.87", "Si 3.67 8.44 27.05", "Si 3.71 0.36 27.46", "Si 7.07 10.29 27.74", "Si 7.08 2.26 28.02", "Si 1.47 0.15 28.17", "Si 3.66 4.05 28.56", "Si 4.85 2.01 28.70", "Si 7.04 5.94 29.10", "Si 3.65 7.79 29.26", "Si 1.45 3.88 29.44", "Si 4.76 5.78 29.69", "Si 7.08 9.64 30.02", "Si 1.53 7.61 30.31", "Si 3.65 11.36 30.38", "Si 4.81 9.36 30.52", "Si 4.83 1.31 30.92", "Si 8.18 11.22 31.36", "Si 2.61 1.01 31.50", "Si 1.40 3.01 31.71", "Si 4.38 5.99 31.97"]}, "notes_on_the_results": {"doubts": ["In r²SCAN, HSE06 and PBEsol the cleaved cell is spin-polarised."]}, "run_times": ["search for the boundary's low forms, on Tersoff's potential for silicon (in LAMMPS) and the learned potential PET-MAD, 3 runs: 1,328 to 1,722 s each on 16 vCPUs (AMD EPYC, Intel Xeon).", "search for the boundary's low forms, on Kumagai's potential for silicon (in LAMMPS) and the learned potential PET-MAD, 3 runs: 1,294 to 1,730 s each on 16 vCPUs (AMD EPYC).", "r²SCAN relaxation of the bulk, in our DFT code (2 atoms): 4 s on 16 vCPUs (AMD EPYC).", "r²SCAN relaxation of one form of the boundary, with single points of it and of the perfect crystal, in our DFT code, 3 runs (238 to 240 atoms): 83 to 198 s each on 32 vCPUs (AMD EPYC, Intel Xeon).", "r²SCAN relaxation of one form of the boundary, with single points of it and of the perfect crystal, in our DFT code, 3 runs (120 to 126 atoms): 98 to 223 s each on 16 vCPUs (AMD EPYC, AMD EPYC 9755, Intel Xeon).", "r²SCAN single points of the bicrystal and the perfect crystal, in our DFT code (126 atoms): 144 s on 16 vCPUs (Intel Xeon).", "search for the weakest cut, on the learned potential PET-MAD (126 atoms): 146 s on 16 vCPUs (Intel Xeon).", "r²SCAN relaxation and single point of the cleaved cell, in our DFT code, 3 runs (56 to 126 atoms): 331 to 2,320 s each on 16 vCPUs (AMD EPYC, Intel Xeon).", "HSE06 relaxation of the bulk, in our DFT code (2 atoms): 17 s on 16 vCPUs (AMD EPYC).", "HSE06 single points of the bicrystal and the perfect crystal, in our DFT code (126 atoms): 28 s on one H100.", "HSE06 single point of the cleaved cell, in our DFT code (126 atoms): 23 s on one H100.", "PBEsol relaxation of the bulk, in our DFT code (2 atoms): 4 s on 16 vCPUs (AMD EPYC).", "PBEsol single points of the bicrystal and the perfect crystal, in our DFT code (126 atoms): 182 s on 16 vCPUs (Intel Xeon).", "PBEsol single point of the cleaved cell, in our DFT code (126 atoms): 417 s on 16 vCPUs (AMD EPYC 9755).", "r²SCAN single points of the bicrystal and the perfect crystal, in our DFT code, 2 runs (240 atoms): 103 to 210 s each on 32 vCPUs (AMD EPYC 9755, Intel Xeon).", "search for the perfect crystal's weakest flat cut, on the learned potential PET-MAD (56 atoms): 40 s on 8 vCPUs (AMD EPYC)."]}